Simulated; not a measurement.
{"material": "amorphous Si₇₀Ta₃₀ oxynitride with 19% N", "family": "silicate, aluminate and oxynitride glasses", "design": {"Al": 0, "Mg": 0, "Sr": 0, "La": 0, "Y": 0, "Sc": 0, "Ta": 30, "Ti": 0, "nitrogen": 19}, "nominal_atomic_percent": {"Si": 23.62, "Ta": 10.12, "O": 53.67, "N": 12.59}, "method": "One small cell of this glass, which a learned potential quenched from the melt. r²SCAN in the DFT code relaxed the atoms without spin, in a cell whose volume the potential had set, and HSE06 was run on the result. A gap lies between a cell's highest filled and lowest empty levels at Γ, so tail and defect states count. The formation energy is from the elements' crystals and O₂ and N₂ molecules, with no correction. The quench is many orders of magnitude faster than any real melt's, and the glass has no hydrogen or pores, so a deposited film may be denser or lighter. This composition may crystallise, unmix or lose nitrogen when it is really melted.", "check_against_measurements": "None of these values has been checked against measurements.", "atoms_in_the_cell": {"N": 10, "O": 43, "Si": 19, "Ta": 8}, "shows_crystalline_order": false, "formation_energy_ev_per_atom": -2.478, "r2scan_gap_ev": 2.247, "hse06_gap_ev": 3.194, "relaxation": {"converged": true, "steps": 10, "energy_change_ev": -0.232, "largest_force_left_ev_per_angstrom": 0.026}, "structure_from_the_learned_potential": {"cubic_cell_side_angstrom": 10.596, "positions_angstrom": {"N": [[4.945, 9.133, 0.886], [2.181, 3.537, 2.773], [3.106, 1.014, 5.207], [2.307, 2.941, 6.768], [0.283, 2.026, 4.21], [6.143, 4.428, 7.88], [8.81, 6.866, 3.936], [4.005, 4.02, 5.277], [0.708, 7.973, 2.213], [4.399, 6.604, 6.922]], "O": [[2.785, 10.41, 10.353], [0.187, 5.436, 3.01], [1.331, 0.521, 2.36], [2.565, 6.139, 5.026], [5.408, 5.317, 10.501], [2.268, 8.033, 6.8], [4.722, 10.282, 3.474], [2.645, 7.821, 0.206], [8.343, 4.097, 3.641], [8.926, 5.923, 6.861], [4.435, 9.34, 6.14], [0.135, 3.024, 1.606], [4.937, 4.418, 2.432], [3.556, 4.675, 8.6], [0.197, 9.974, 0.457], [0.409, 7.541, 4.859], [9.945, 8.29, 7.134], [9.359, 10.59, 8.194], [7.55, 2.973, 6.065], [7.048, 7.59, 6.707], [10.173, 4.155, 5.628], [7.073, 9.694, 2.746], [9.734, 3.79, 8.342], [8.23, 1.21, 4.002], [0.688, 1.4, 9.412], [5.185, 2.827, 9.776], [1.079, 9.469, 8.709], [2.993, 6.399, 2.509], [9.954, 1.887, 6.655], [1.031, 5.424, 7.307], [6.526, 5.664, 4.725], [7.043, 5.872, 2.109], [7.005, 3.566, 0.964], [4.071, 8.687, 8.783], [1.324, 5.551, 0.796], [7.302, 1.986, 8.465], [5.139, 2.082, 6.817], [2.642, 8.906, 4.364], [8.673, 1.716, 10.422], [0.778, 10.342, 6.318], [8.368, 9.397, 5.095], [9.667, 9.881, 2.905], [6.055, 0.902, 1.259]], "Si": [[5.024, 4.361, 9.217], [6.062, 4.848, 1.331], [1.235, 10.517, 9.926], [10.569, 9.685, 7.578], [3.725, 9.022, 10.395], [10.436, 6.985, 3.383], [0.397, 9.738, 2.029], [1.948, 7.0, 1.384], [1.03, 2.109, 2.702], [3.769, 10.06, 4.781], [5.606, 10.051, 2.071], [3.782, 2.415, 5.953], [7.721, 5.608, 3.569], [6.519, 2.834, 7.288], [8.275, 10.212, 3.679], [10.104, 4.819, 7.105], [0.907, 4.447, 1.928], [3.856, 8.237, 7.246], [2.001, 7.69, 5.239]], "Ta": [[9.547, 1.862, 8.7], [6.781, 2.02, 10.566], [3.442, 4.794, 3.52], [2.817, 4.951, 6.838], [8.769, 7.668, 5.832], [9.025, 2.776, 4.831], [6.122, 5.966, 6.56], [1.159, 1.558, 5.859]]}}, "structure_relaxed_by_dft": {"cubic_cell_side_angstrom": 10.596, "positions_angstrom": {"N": [[4.951, 9.143, 0.898], [2.225, 3.54, 2.817], [3.088, 0.995, 5.223], [2.28, 2.962, 6.731], [0.268, 2.051, 4.208], [6.125, 4.44, 7.886], [8.836, 6.86, 3.934], [4.021, 4.02, 5.295], [0.728, 7.977, 2.224], [4.488, 6.629, 6.926]], "O": [[2.787, 10.43, 10.326], [0.23, 5.429, 3.03], [1.37, 0.53, 2.358], [2.574, 6.081, 5.059], [5.379, 5.329, 10.504], [2.313, 7.969, 6.805], [4.742, 10.291, 3.496], [2.644, 7.848, 0.232], [8.292, 4.1, 3.623], [8.863, 5.908, 6.875], [4.445, 9.36, 6.164], [0.21, 3.042, 1.617], [4.977, 4.413, 2.424], [3.534, 4.674, 8.598], [0.219, 9.975, 0.456], [0.439, 7.506, 4.867], [9.932, 8.268, 7.149], [9.359, 0.006, 8.149], [7.5, 3.036, 6.055], [7.049, 7.605, 6.702], [10.101, 4.175, 5.609], [7.081, 9.684, 2.731], [9.701, 3.758, 8.317], [8.21, 1.189, 4.047], [0.65, 1.39, 9.384], [5.168, 2.837, 9.783], [1.061, 9.478, 8.693], [2.998, 6.392, 2.543], [9.928, 1.888, 6.617], [0.985, 5.375, 7.317], [6.513, 5.72, 4.682], [7.064, 5.897, 2.068], [7.03, 3.591, 0.925], [4.072, 8.685, 8.794], [1.36, 5.558, 0.798], [7.286, 1.994, 8.462], [5.122, 2.078, 6.824], [2.686, 8.867, 4.374], [8.634, 1.672, 10.418], [0.749, 10.32, 6.277], [8.382, 9.365, 5.07], [9.68, 9.922, 2.901], [6.046, 0.939, 1.291]], "Si": [[5.008, 4.368, 9.216], [6.075, 4.865, 1.311], [1.235, 10.516, 9.91], [10.56, 9.679, 7.547], [3.736, 9.042, 10.41], [10.458, 6.976, 3.389], [0.414, 9.738, 2.032], [1.975, 7.005, 1.402], [1.074, 2.108, 2.727], [3.787, 10.053, 4.791], [5.608, 10.057, 2.072], [3.77, 2.402, 5.948], [7.71, 5.637, 3.547], [6.489, 2.844, 7.302], [8.28, 10.207, 3.667], [10.039, 4.802, 7.09], [0.969, 4.469, 1.94], [3.889, 8.244, 7.256], [2.034, 7.656, 5.239]], "Ta": [[9.504, 1.841, 8.699], [6.754, 2.022, 10.574], [3.5, 4.791, 3.547], [2.76, 4.913, 6.856], [8.746, 7.664, 5.847], [8.972, 2.791, 4.836], [6.16, 5.943, 6.552], [1.116, 1.553, 5.85]]}}, "run_times": ["a learned potential's quench at 7 K/ps in LAMMPS, 4 melts to a run, 4 runs (397 to 403 atoms): 3,800 to 3,847 s each on 4 vCPUs (AMD EPYC).", "a learned potential's quench of 6 small cells in LAMMPS (80 atoms): 171 s on 4 vCPUs (AMD EPYC).", "r²SCAN relaxation, 6 runs (80 atoms): 41 to 79 s each on 16 vCPUs (AMD EPYC, Intel Xeon).", "r²SCAN single point, 6 runs (80 atoms): 5 to 16 s each on 16 vCPUs (AMD EPYC, Intel Xeon).", "HSE06 single point, 6 runs (80 atoms): 14 to 25 s each on 16 vCPUs (AMD EPYC, Intel Xeon)."]}